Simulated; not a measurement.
{"material": "amorphous Si₆₃Al₂₉Mg₈ oxide", "family": "silicate, aluminate and oxynitride glasses", "design": {"Al": 29, "Mg": 8, "Sr": 0, "La": 0, "Y": 0, "Sc": 0, "Ta": 0, "Ti": 0, "nitrogen": 0}, "nominal_atomic_percent": {"Si": 22.7, "Al": 10.45, "Mg": 2.88, "O": 63.96}, "method": "One small cell of this glass, which a learned potential quenched from the melt. r²SCAN in the DFT code relaxed the atoms without spin, in a cell whose volume the potential had set, and HSE06 was run on the result. A gap lies between a cell's highest filled and lowest empty levels at Γ, so tail and defect states count. The formation energy is from the elements' crystals and O₂ and N₂ molecules, with no correction. The quench is many orders of magnitude faster than any real melt's, and the glass has no hydrogen or pores, so a deposited film may be denser or lighter. This composition may crystallise or unmix when it is really melted.", "check_against_measurements": "None of these values has been checked against measurements.", "atoms_in_the_cell": {"Al": 8, "Mg": 2, "O": 50, "Si": 18}, "shows_crystalline_order": false, "formation_energy_ev_per_atom": -2.971, "r2scan_gap_ev": 4.837, "hse06_gap_ev": 5.936, "relaxation": {"converged": true, "steps": 5, "energy_change_ev": -0.069, "largest_force_left_ev_per_angstrom": 0.059}, "structure_from_the_learned_potential": {"cubic_cell_side_angstrom": 10.301, "positions_angstrom": {"Al": [[2.95, 5.974, 2.642], [0.533, 1.682, 10.271], [7.819, 6.996, 10.068], [1.507, 8.833, 3.425], [9.363, 1.875, 4.603], [6.702, 1.478, 2.644], [10.068, 3.429, 6.61], [3.49, 4.915, 8.071]], "Mg": [[5.708, 7.115, 7.422], [2.286, 3.927, 0.191]], "O": [[2.733, 10.082, 3.494], [4.05, 6.407, 3.899], [6.263, 2.208, 1.146], [9.748, 0.628, 0.766], [1.032, 4.183, 5.695], [8.579, 3.324, 5.595], [4.64, 6.078, 8.775], [7.513, 7.535, 8.274], [8.502, 8.477, 0.374], [7.769, 2.647, 3.472], [7.606, 5.393, 4.244], [3.608, 3.417, 8.989], [0.318, 3.473, 0.059], [2.251, 7.51, 7.557], [10.188, 9.144, 2.946], [10.061, 6.956, 8.041], [7.752, 10.246, 2.189], [3.94, 8.346, 5.92], [4.991, 8.788, 3.46], [8.849, 5.595, 10.15], [1.891, 5.255, 8.697], [0.632, 1.035, 8.664], [1.309, 7.3, 10.076], [7.887, 8.05, 3.632], [0.509, 2.502, 3.822], [1.668, 9.908, 6.696], [2.175, 7.617, 2.19], [4.278, 0.195, 1.426], [3.876, 0.786, 9.149], [2.23, 1.899, 0.589], [1.846, 4.715, 3.057], [8.165, 3.047, 9.882], [3.697, 5.461, 1.028], [8.658, 0.277, 4.528], [9.613, 4.153, 8.051], [3.915, 7.864, 0.201], [7.419, 0.474, 9.875], [8.613, 7.241, 5.959], [5.854, 3.542, 5.05], [4.095, 4.779, 6.479], [10.142, 1.594, 6.335], [4.304, 2.155, 6.774], [3.168, 3.098, 4.583], [6.246, 6.588, 0.436], [9.429, 9.436, 7.367], [1.55, 7.969, 4.934], [6.089, 7.227, 5.403], [2.109, 9.676, 0.362], [5.326, 1.022, 3.596], [5.98, 2.315, 8.751]], "Si": [[8.903, 7.878, 7.425], [4.278, 10.229, 3.053], [8.437, 10.045, 0.615], [4.424, 2.129, 8.397], [1.245, 6.732, 8.568], [2.303, 8.472, 6.247], [7.61, 6.941, 4.75], [8.694, 9.455, 3.395], [2.379, 8.125, 0.617], [4.701, 6.437, 0.1], [1.617, 3.623, 4.268], [6.942, 2.039, 10.016], [7.373, 3.807, 4.59], [3.183, 0.605, 0.32], [0.303, 0.315, 7.286], [9.302, 4.163, 9.615], [4.337, 3.386, 5.67], [4.684, 7.692, 4.586]]}}, "structure_relaxed_by_dft": {"cubic_cell_side_angstrom": 10.301, "positions_angstrom": {"Al": [[2.946, 5.974, 2.642], [0.53, 1.682, 10.292], [7.82, 6.991, 10.069], [1.512, 8.856, 3.427], [9.385, 1.851, 4.591], [6.684, 1.478, 2.632], [10.085, 3.431, 6.601], [3.476, 4.935, 8.063]], "Mg": [[5.683, 7.167, 7.412], [2.288, 3.93, 0.198]], "O": [[2.716, 10.126, 3.519], [4.042, 6.399, 3.909], [6.25, 2.182, 1.125], [9.741, 0.63, 0.779], [1.06, 4.167, 5.686], [8.612, 3.309, 5.565], [4.633, 6.107, 8.76], [7.512, 7.554, 8.264], [8.542, 8.462, 0.361], [7.755, 2.645, 3.453], [7.611, 5.379, 4.266], [3.615, 3.441, 8.993], [0.32, 3.477, 0.064], [2.227, 7.502, 7.556], [10.184, 9.131, 2.947], [10.045, 6.94, 8.042], [7.747, 10.23, 2.175], [3.969, 8.298, 5.977], [4.946, 8.799, 3.487], [8.81, 5.563, 10.139], [1.888, 5.272, 8.726], [0.632, 1.053, 8.672], [1.272, 7.337, 10.076], [7.884, 8.034, 3.614], [0.526, 2.48, 3.802], [1.703, 9.913, 6.709], [2.196, 7.637, 2.186], [4.272, 0.192, 1.445], [3.869, 0.817, 9.179], [2.227, 1.908, 0.625], [1.86, 4.693, 3.042], [8.191, 2.98, 9.878], [3.685, 5.495, 1.013], [8.646, 0.266, 4.52], [9.612, 4.136, 8.048], [3.894, 7.898, 0.165], [7.415, 0.438, 9.863], [8.623, 7.254, 5.949], [5.867, 3.541, 5.08], [4.078, 4.766, 6.476], [10.182, 1.584, 6.314], [4.285, 2.156, 6.789], [3.19, 3.089, 4.568], [6.227, 6.63, 0.422], [9.469, 9.425, 7.366], [1.59, 7.98, 4.93], [6.095, 7.219, 5.395], [2.083, 9.705, 0.374], [5.324, 1.026, 3.607], [5.981, 2.318, 8.741]], "Si": [[8.911, 7.889, 7.415], [4.259, 10.248, 3.074], [8.442, 10.032, 0.599], [4.419, 2.143, 8.407], [1.229, 6.741, 8.58], [2.314, 8.473, 6.26], [7.616, 6.93, 4.745], [8.686, 9.448, 3.381], [2.36, 8.148, 0.613], [4.686, 6.474, 0.087], [1.626, 3.6, 4.258], [6.941, 2.001, 9.999], [7.384, 3.778, 4.589], [3.177, 0.619, 0.345], [0.335, 0.326, 7.291], [9.292, 4.127, 9.617], [4.338, 3.374, 5.673], [4.678, 7.679, 4.599]]}}, "run_times": ["a learned potential's quench at 7 K/ps in LAMMPS, 4 melts to a run, 4 runs (400 to 402 atoms): 2,722 to 4,129 s each on 4 vCPUs (AMD EPYC, Intel Xeon).", "a learned potential's quench of 6 small cells in LAMMPS (78 atoms): 237 s on 4 vCPUs (AMD EPYC).", "r²SCAN relaxation, 6 runs (78 to 80 atoms): 17 to 96 s each on 16 vCPUs (AMD EPYC, Intel Xeon).", "r²SCAN single point, 6 runs (78 to 80 atoms): 8 to 22 s each on 16 vCPUs (Intel Xeon).", "HSE06 single point, 6 runs (78 to 80 atoms): 12 to 68 s each on 16 vCPUs (AMD EPYC, Intel Xeon)."]}